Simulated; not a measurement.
{"subject": "Diffusion of Ru's own atoms along the coincidence interface of Ru(0001) with two sheets of graphene", "series": ["Solutes and the host's own atoms diffusing along the coincidence interface of Ru(0001) with two sheets of graphene, in which the moving element changes", "Diffusion of the host's own atoms along interfaces of Ru (hcp), in which the liner or cap changes"], "method": "Plane-wave PAW r²SCAN+rVV10, at a cutoff of 450 eV, with no spin–orbit coupling, zero-point energy, tunnelling or entropy. The periodic cell has 155 sites and one defect, 9.7 Å from its images. Its size is fixed, as are the atoms at its second interface, 15.4 Å away through the Ru and 6.3 Å on the other side. The sheets were kept from sliding as a whole. The perfect crystal's cell has 96 sites, and meshes that are about as dense. A learned potential proposed the defect's forms and the hops between them, some of several atoms at once, from 4.5 Å into the Ru, where heights are negative, to 1.0 Å beyond the interface. An optimiser of ours then relaxed on r²SCAN+rVV10's forces the forms that might be lowest, and the forms and saddles of the lowest routes, aiming at 0.03 eV/Å, on 6 k-points and with a Gaussian smearing of 0.25 eV. Those runs had no spin. Hops in which atoms pass from site to site in a ring round the cell were left out. Each relaxed hop was traced from end to end, in steps that move no atom by more than about 1 Å, so a short one may have no points but its ends and its top. No frequencies were calculated. Each energy is a single point on 31 k-points, with a search for lower electronic states, extrapolated from a smearing of 0.15 eV. There the program solves a few k-points and interpolates to the rest, and the search's trials take a coarser mesh. The other methods are such single points on r²SCAN+rVV10's deciding structures, on 31 k-points, scaled to their own volume of Ru: rev-vdW-DF2 (390 eV, lengths × 1.0054) and RPBE+D4 (390 eV, lengths × 1.0022). Lengths, charges and moments are r²SCAN+rVV10's. A route is a chain of hops that carries the defect on without end, at least partly along the named direction, and its migration barrier is its highest point over that defect's lowest form. An activation energy adds the cost of forming that defect, with the host's atoms taken from or given to the perfect crystal.", "known_errors": "In random cases without a gap, a second search, twice as hard and on another potential, changed the easiest direction's value by 0.03 eV on average (2% of the mean value), and by over 0.1 eV in 4 of 32, and the other direction's by 0.02 eV on average (1% of the mean value), and by over 0.1 eV in 3 of 32. In tests, mostly of metals' grain boundaries, a new search in a cell of about twice the area changed the easiest direction's value by 0.15 eV on average (8% of the mean value), and by over 0.1 eV in 7 of 12, and the other direction's by 0.13 eV on average (6% of the mean value), and by over 0.1 eV in 3 of 11. One ordered boundary or interface at 0 K isn't a real one, which is more disordered and has many routes.", "lab_check": "This sort missed its lab check, of activation energies along wires' interfaces. Differences between liners or caps were off by 0.39 eV, or 128% of their measured size. Real liners and caps are often amorphous, and ours are crystals.", "clean_interface": {"method": "r²SCAN+rVV10", "surface_cells_of_wire_and_partner": [13, 16], "angle_between_their_shortest_lattice_vectors_deg": 13.9, "wire_strain_percent": 0, "partner_principal_strains_percent": [-1.0, -1.0], "wire_thickness_A": 15.4, "partner_thickness_A": 6.3, "wire_atoms_in_a_full_layer": 13, "wire_atoms_added_at_the_interface": 0, "wires_outer_layers": [{"atoms": 13, "spacing_from_the_partners_first_layer_A": 2.46}], "pairs_across_the_interface": {"Ru-C": {"shortest_A": 2.22, "within_2.66_A": {"pairs_per_nm2": 19.5, "mean_A": 2.38}}}, "work_of_separation_J_m2": 0.72, "work_of_parting_one_layer_within_the_wire_J_m2": 6.76, "found_by": "learned potentials' searches over translations and the number of the wire's atoms, with the lowest forms relaxed in r²SCAN+rVV10. The orientation and termination were chosen, and the interface was kept sharp."}, "doubts": ["Some of these results are doubtful; see the notes after them."], "in_the_perfect_crystal": [{"defect": "the Ru vacancy", "searched": {"PET-MAD": {"starts": 5, "forms": 1, "paths": 2}, "r²SCAN+rVV10": {"forms": 1, "paths": 1}}, "forms": [{"form": "A", "emptiest_Ru_site_before_it_was_emptied": {"neighbours_A": {"Ru": [2.63, 2.63, 2.63, 2.63, 2.63, 2.63, 2.7, 2.7, 2.7, 2.7, 2.7, 2.7]}, "next_atom_beyond_those_A": 3.77, "Voronoi_volume_A3": 13.4}, "nearest_atom_to_that_site_now_A": 2.6, "over_the_lowest_form_eV": {"r²SCAN+rVV10": 0.0}}], "formation_energy_eV": {"r²SCAN+rVV10": 3.07, "rev-vdW-DF2": 2.95, "RPBE+D4": 3.34}, "main_hops": [{"hop": 1, "between_forms": ["A", "A"], "atoms_that_move_A": [["Ru", 2.67]], "Ru_at_the_top": {"neighbours_A": {"Ru": [2.39, 2.43, 2.43, 2.54, 2.8, 2.8, 2.8, 2.8]}, "next_atom_beyond_those_A": 3.47, "Voronoi_volume_A3": 16.6, "Bader_charge_e": 0.09}, "top_over_its_two_ends_eV": {"r²SCAN+rVV10": [2.44, 2.44]}, "top_over_the_lowest_form_eV": {"r²SCAN+rVV10": 2.44}}], "lowest_route_in_any_direction": {"hops_in_a_repeat": 1, "repeat_A": 2.7, "highest_hop": 1, "migration_barrier_eV": {"r²SCAN+rVV10": 2.44, "rev-vdW-DF2": 2.32, "RPBE+D4": 2.37}}}, {"defect": "the Ru interstitial", "searched": {"PET-MAD": {"starts": 44, "forms": 4, "paths": 1183}, "r²SCAN+rVV10": {"forms": 4, "paths": 11, "further_tops_looked_at": 21}}, "forms": [{"form": "A", "Ru_atom_farthest_off_a_site": {"neighbours_A": {"Ru": [2.1, 2.21, 2.33, 2.37, 2.55, 2.63, 2.69, 2.79]}, "next_atom_beyond_those_A": 3.2, "Voronoi_volume_A3": 12.0, "from_the_nearest_Ru_site_A": 1.08, "Bader_charge_e": -0.03}, "host_atoms_well_off_their_sites": 2, "over_the_lowest_form_eV": {"r²SCAN+rVV10": 0.0}}, {"form": "C", "Ru_atom_farthest_off_a_site": {"neighbours_A": {"Ru": [2.12, 2.12, 2.12]}, "next_atom_beyond_those_A": 2.66, "Voronoi_volume_A3": 11.4, "from_the_nearest_Ru_site_A": 1.55, "Bader_charge_e": 0.01}, "host_atoms_well_off_their_sites": 1, "over_the_lowest_form_eV": {"r²SCAN+rVV10": 0.6}}], "formation_energy_eV": {"r²SCAN+rVV10": 8.99, "rev-vdW-DF2": 8.62, "RPBE+D4": 9.05}, "main_hops": [{"hop": 1, "between_forms": ["A", "A"], "atoms_that_move_A": [["Ru", 0.73]], "Ru_at_the_top": {"neighbours_A": {"Ru": [2.1, 2.22, 2.33, 2.38, 2.54, 2.62, 2.69]}, "next_atom_beyond_those_A": 2.82, "Voronoi_volume_A3": 12.1, "Bader_charge_e": -0.02}, "top": "Its higher end, as no barrier was found between the two.", "top_over_its_two_ends_eV": {"r²SCAN+rVV10": [0.0, 0.0]}, "top_over_the_lowest_form_eV": {"r²SCAN+rVV10": 0.0}}], "lowest_route_in_any_direction": {"hops_in_a_repeat": 6, "repeat_A": 12.75, "highest_hop": 1, "migration_barrier_eV": {"r²SCAN+rVV10": 0.0, "rev-vdW-DF2": 0.0, "RPBE+D4": 0.0}}}], "at_the_interface": [{"defect": "the Ru vacancy", "searched": {"PET-MAD": {"starts": 42, "forms": 10, "paths": 34}, "r²SCAN+rVV10": {"forms": 8, "paths": 4, "further_tops_looked_at": 5}}, "forms": [{"form": "A", "emptiest_Ru_site_before_it_was_emptied": {"height_A": -1.18, "neighbours_A": {"C": [2.34, 2.4, 2.82, 2.95], "Ru": [2.6, 2.61, 2.62, 2.68, 2.69, 2.69, 2.7, 2.7, 2.74]}, "next_atom_beyond_those_A": 3.08, "Voronoi_volume_A3": 13.1}, "nearest_atom_to_that_site_now_A": 2.48, "over_the_lowest_form_eV": {"r²SCAN+rVV10": 0.0}}, {"form": "B", "emptiest_Ru_site_before_it_was_emptied": {"height_A": -1.24, "neighbours_A": {"C": [2.28, 2.53, 2.84, 2.93], "Ru": [2.56, 2.58, 2.58, 2.68, 2.69, 2.7, 2.7, 2.7, 2.74]}, "next_atom_beyond_those_A": 3.08, "Voronoi_volume_A3": 13.1}, "nearest_atom_to_that_site_now_A": 2.45, "over_the_lowest_form_eV": {"r²SCAN+rVV10": 0.02}}, {"form": "C", "emptiest_Ru_site_before_it_was_emptied": {"height_A": -1.22, "neighbours_A": {"C": [2.42, 2.67, 2.86, 3.04, 3.11], "Ru": [2.57, 2.57, 2.59, 2.69, 2.69, 2.7, 2.7, 2.7, 2.7]}, "next_atom_beyond_those_A": 3.38, "Voronoi_volume_A3": 13.5}, "nearest_atom_to_that_site_now_A": 2.52, "over_the_lowest_form_eV": {"r²SCAN+rVV10": 0.06}}, {"form": "D", "emptiest_Ru_site_before_it_was_emptied": {"height_A": -1.26, "neighbours_A": {"Ru": [2.54, 2.54, 2.56, 2.67, 2.67, 2.7, 2.7, 2.7, 2.7], "C": [2.87, 2.95, 3.12]}, "next_atom_beyond_those_A": 3.19, "Voronoi_volume_A3": 14.4}, "nearest_atom_to_that_site_now_A": 2.49, "over_the_lowest_form_eV": {"r²SCAN+rVV10": 0.09}}, {"form": "E", "emptiest_Ru_site_before_it_was_emptied": {"height_A": -1.27, "neighbours_A": {"C": [2.22, 2.72, 2.72, 2.72], "Ru": [2.55, 2.55, 2.55, 2.69, 2.69, 2.69, 2.7, 2.7, 2.7]}, "next_atom_beyond_those_A": 3.41, "Voronoi_volume_A3": 12.8}, "nearest_atom_to_that_site_now_A": 2.35, "over_the_lowest_form_eV": {"r²SCAN+rVV10": 0.11}}, {"form": "F", "emptiest_Ru_site_before_it_was_emptied": {"height_A": -3.27, "neighbours_A": {"Ru": [2.54, 2.54, 2.57, 2.65, 2.65, 2.65, 2.69, 2.69, 2.69, 2.7, 2.7, 2.7]}, "next_atom_beyond_those_A": 3.7, "Voronoi_volume_A3": 13.1}, "nearest_atom_to_that_site_now_A": 2.33, "over_the_lowest_form_eV": {"r²SCAN+rVV10": 1.69}}, {"form": "G", "emptiest_Ru_site_before_it_was_emptied": {"height_A": -3.28, "neighbours_A": {"Ru": [2.56, 2.56, 2.61, 2.63, 2.64, 2.64, 2.68, 2.69, 2.69, 2.7, 2.7, 2.7]}, "next_atom_beyond_those_A": 3.73, "Voronoi_volume_A3": 13.2}, "nearest_atom_to_that_site_now_A": 2.34, "over_the_lowest_form_eV": {"r²SCAN+rVV10": 1.75}}, {"form": "H", "emptiest_Ru_site_before_it_was_emptied": {"height_A": -3.28, "neighbours_A": {"Ru": [2.55, 2.59, 2.6, 2.63, 2.64, 2.65, 2.68, 2.69, 2.69, 2.7, 2.71, 2.71]}, "next_atom_beyond_those_A": 3.7, "Voronoi_volume_A3": 13.2}, "nearest_atom_to_that_site_now_A": 2.39, "over_the_lowest_form_eV": {"r²SCAN+rVV10": 1.82}}], "formation_energy_eV": {"r²SCAN+rVV10": 1.18, "rev-vdW-DF2": 1.15, "RPBE+D4": 1.32}, "main_hops": [{"hop": 1, "between_forms": ["D", "D"], "atoms_that_move_A": [["Ru", 2.65]], "Ru_at_the_top": {"height_A": -1.21, "neighbours_A": {"Ru": [2.38, 2.38, 2.5, 2.75, 2.76], "C": [2.85, 2.89]}, "next_atom_beyond_those_A": 3.17, "Voronoi_volume_A3": 18.1, "Bader_charge_e": 0.16, "moment_muB": 1.23}, "top_over_its_two_ends_eV": {"r²SCAN+rVV10": [1.73, 1.73]}, "top_over_the_lowest_form_eV": {"r²SCAN+rVV10": 1.81}}, {"hop": 2, "between_forms": ["A", "D"], "atoms_that_move_A": [["Ru", 2.66]], "Ru_at_the_top": {"height_A": -1.03, "neighbours_A": {"C": [2.3, 2.39, 2.67], "Ru": [2.34, 2.49, 2.55, 2.86, 2.9]}, "next_atom_beyond_those_A": 3.02, "Voronoi_volume_A3": 16.5, "Bader_charge_e": 0.23, "moment_muB": 0.94}, "top_over_its_two_ends_eV": {"r²SCAN+rVV10": [1.95, 1.86]}, "top_over_the_lowest_form_eV": {"r²SCAN+rVV10": 1.95}}, {"hop": 3, "between_forms": ["A", "C"], "atoms_that_move_A": [["Ru", 2.64]], "Ru_at_the_top": {"height_A": -1.04, "neighbours_A": {"C": [2.24, 2.27, 2.69], "Ru": [2.38, 2.45, 2.5]}, "next_atom_beyond_those_A": 2.85, "Voronoi_volume_A3": 16.1, "Bader_charge_e": 0.24, "moment_muB": 0.67}, "top_over_its_two_ends_eV": {"r²SCAN+rVV10": [1.96, 1.9]}, "top_over_the_lowest_form_eV": {"r²SCAN+rVV10": 1.96}}, {"hop": 4, "between_forms": ["C", "D"], "atoms_that_move_A": [["Ru", 2.71]], "Ru_at_the_top": {"height_A": -1.14, "neighbours_A": {"Ru": [2.38, 2.41, 2.46, 2.84, 2.86], "C": [2.51, 2.76, 2.92, 2.95]}, "next_atom_beyond_those_A": 3.3, "Voronoi_volume_A3": 17.4, "Bader_charge_e": 0.2, "moment_muB": 1.24}, "top_over_its_two_ends_eV": {"r²SCAN+rVV10": [1.91, 1.89]}, "top_over_the_lowest_form_eV": {"r²SCAN+rVV10": 1.97}}], "lowest_route_along_[2-1-10]": {"hops_in_a_repeat": 4, "repeat_A": {"[2-1-10]": 6.74, "[01-10]": 7.01}, "highest_hop": 4, "migration_barrier_eV": {"r²SCAN+rVV10": 1.97, "rev-vdW-DF2": 1.91}}, "lowest_route_along_[01-10]": {"hops_in_a_repeat": 4, "repeat_A": {"[2-1-10]": 6.74, "[01-10]": 7.01}, "highest_hop": 4, "migration_barrier_eV": {"r²SCAN+rVV10": 1.97, "rev-vdW-DF2": 1.91}}}, {"defect": "the Ru interstitial", "searched": {"PET-MAD": {"starts": 128, "forms": 13, "paths": 286}, "r²SCAN+rVV10": {"forms": 9, "paths": 5, "further_tops_looked_at": 7}}, "forms": [{"form": "A", "Ru_atom_farthest_off_a_site": {"height_A": 0.13, "neighbours_A": {"C": [2.1, 2.14, 2.18, 2.34, 2.43, 2.52], "Ru": [2.2, 2.35, 2.61]}, "next_atom_beyond_those_A": 2.76, "Voronoi_volume_A3": 11.6, "from_the_nearest_Ru_site_A": 1.71, "Bader_charge_e": 0.28}, "host_atoms_well_off_their_sites": 1, "over_the_lowest_form_eV": {"r²SCAN+rVV10": 0.0}}, {"form": "B", "Ru_atom_farthest_off_a_site": {"height_A": 0.12, "neighbours_A": {"C": [2.1, 2.14, 2.18, 2.25, 2.43, 2.43], "Ru": [2.21, 2.31]}, "next_atom_beyond_those_A": 2.68, "Voronoi_volume_A3": 11.4, "from_the_nearest_Ru_site_A": 1.79, "Bader_charge_e": 0.28}, "host_atoms_well_off_their_sites": 1, "over_the_lowest_form_eV": {"r²SCAN+rVV10": 0.09}}, {"form": "C", "Ru_atom_farthest_off_a_site": {"height_A": 0.14, "neighbours_A": {"C": [2.15, 2.15, 2.17, 2.2, 2.21, 2.27], "Ru": [2.25, 2.31]}, "next_atom_beyond_those_A": 2.64, "Voronoi_volume_A3": 11.2, "from_the_nearest_Ru_site_A": 1.9, "Bader_charge_e": 0.3}, "host_atoms_well_off_their_sites": 2, "over_the_lowest_form_eV": {"r²SCAN+rVV10": 0.35}}, {"form": "D", "Ru_atom_farthest_off_a_site": {"height_A": 0.1, "neighbours_A": {"C": [2.11, 2.14, 2.18, 2.2, 2.39, 2.41], "Ru": [2.23, 2.33, 2.52]}, "next_atom_beyond_those_A": 2.91, "Voronoi_volume_A3": 11.4, "from_the_nearest_Ru_site_A": 1.78, "Bader_charge_e": 0.29}, "host_atoms_well_off_their_sites": 1, "over_the_lowest_form_eV": {"r²SCAN+rVV10": 0.35}}, {"form": "E", "Ru_atom_farthest_off_a_site": {"height_A": 0.11, "neighbours_A": {"C": [2.2, 2.2, 2.2, 2.21, 2.21, 2.21], "Ru": [2.35, 2.36, 2.36]}, "next_atom_beyond_those_A": 3.14, "Voronoi_volume_A3": 11.5, "from_the_nearest_Ru_site_A": 2.05, "Bader_charge_e": 0.26}, "host_atoms_well_off_their_sites": 4, "over_the_lowest_form_eV": {"r²SCAN+rVV10": 0.52}}, {"form": "F", "Ru_atom_farthest_off_a_site": {"height_A": 0.16, "neighbours_A": {"C": [2.12, 2.12, 2.19, 2.2, 2.23, 2.28], "Ru": [2.27, 2.29]}, "next_atom_beyond_those_A": 2.75, "Voronoi_volume_A3": 11.3, "from_the_nearest_Ru_site_A": 1.86, "Bader_charge_e": 0.29}, "host_atoms_well_off_their_sites": 3, "over_the_lowest_form_eV": {"r²SCAN+rVV10": 0.64}}, {"form": "G", "Ru_atom_farthest_off_a_site": {"height_A": 0.17, "neighbours_A": {"C": [2.1, 2.11, 2.16, 2.2, 2.29, 2.35], "Ru": [2.19, 2.42]}, "next_atom_beyond_those_A": 2.63, "Voronoi_volume_A3": 11.3, "from_the_nearest_Ru_site_A": 1.76, "Bader_charge_e": 0.31}, "host_atoms_well_off_their_sites": 2, "over_the_lowest_form_eV": {"r²SCAN+rVV10": 0.71}}, {"form": "H", "Ru_atom_farthest_off_a_site": {"height_A": 0.17, "neighbours_A": {"C": [2.1, 2.11, 2.17, 2.2, 2.29, 2.34], "Ru": [2.19, 2.42, 2.62]}, "next_atom_beyond_those_A": 2.88, "Voronoi_volume_A3": 11.3, "from_the_nearest_Ru_site_A": 1.77, "Bader_charge_e": 0.31}, "host_atoms_well_off_their_sites": 2, "over_the_lowest_form_eV": {"r²SCAN+rVV10": 0.73}}, {"form": "I", "Ru_atom_farthest_off_a_site": {"height_A": 0.03, "neighbours_A": {"C": [2.03, 2.16, 2.25, 2.32], "Ru": [2.26, 2.3, 2.43]}, "next_atom_beyond_those_A": 2.82, "Voronoi_volume_A3": 12.1, "from_the_nearest_Ru_site_A": 1.85, "Bader_charge_e": 0.23}, "host_atoms_well_off_their_sites": 3, "over_the_lowest_form_eV": {"r²SCAN+rVV10": 0.76}}], "formation_energy_eV": {"r²SCAN+rVV10": 3.83, "rev-vdW-DF2": 3.67, "RPBE+D4": 3.79}, "main_hops": [{"hop": 1, "between_forms": ["A", "A"], "atoms_that_move_A": [["Ru", 1.71]], "Ru_at_the_top": {"height_A": 0.05, "neighbours_A": {"C": [2.1, 2.21, 2.23, 2.56], "Ru": [2.17, 2.36, 2.38]}, "next_atom_beyond_those_A": 2.67, "Voronoi_volume_A3": 12.0, "Bader_charge_e": 0.25}, "top_over_its_two_ends_eV": {"r²SCAN+rVV10": [0.77, 0.77]}, "top_over_the_lowest_form_eV": {"r²SCAN+rVV10": 0.77}}, {"hop": 2, "between_forms": ["I", "F"], "atoms_that_move_A": [["Ru", 1.14]], "Ru_at_the_top": {"height_A": 0.02, "neighbours_A": {"C": [2.07, 2.14, 2.27, 2.46, 2.6], "Ru": [2.28, 2.28, 2.39]}, "next_atom_beyond_those_A": 2.72, "Voronoi_volume_A3": 12.1, "Bader_charge_e": 0.21}, "top_over_its_two_ends_eV": {"r²SCAN+rVV10": [0.15, 0.27]}, "top_over_the_lowest_form_eV": {"r²SCAN+rVV10": 0.91}}, {"hop": 3, "between_forms": ["H", "I"], "atoms_that_move_A": [["Ru", 1.22]], "Ru_at_the_top": {"height_A": 0.04, "neighbours_A": {"C": [2.07, 2.11, 2.31, 2.44], "Ru": [2.21, 2.31, 2.5]}, "next_atom_beyond_those_A": 2.68, "Voronoi_volume_A3": 12.1, "Bader_charge_e": 0.22}, "top_over_its_two_ends_eV": {"r²SCAN+rVV10": [0.19, 0.15]}, "top_over_the_lowest_form_eV": {"r²SCAN+rVV10": 0.91}}, {"hop": 4, "between_forms": ["I", "F"], "atoms_that_move_A": [["Ru", 1.82]], "Ru_at_the_top": {"height_A": 0.1, "neighbours_A": {"C": [2.04, 2.16, 2.18, 2.37, 2.49, 2.61], "Ru": [2.24, 2.28, 2.62]}, "next_atom_beyond_those_A": 2.65, "Voronoi_volume_A3": 11.6, "Bader_charge_e": 0.26}, "top_over_its_two_ends_eV": {"r²SCAN+rVV10": [0.53, 0.66]}, "top_over_the_lowest_form_eV": {"r²SCAN+rVV10": 1.3}}], "lowest_route_along_[2-1-10]": {"hops_in_a_repeat": 7, "repeat_A": {"[2-1-10]": 2.69, "[01-10]": 9.34}, "highest_hop": 4, "migration_barrier_eV": {"r²SCAN+rVV10": 1.3, "rev-vdW-DF2": 1.26, "RPBE+D4": 0.68}}, "lowest_route_along_[01-10]": {"hops_in_a_repeat": 7, "repeat_A": {"[2-1-10]": 2.69, "[01-10]": 9.34}, "highest_hop": 4, "migration_barrier_eV": {"r²SCAN+rVV10": 1.3, "rev-vdW-DF2": 1.26, "RPBE+D4": 0.68}}}], "result": {"in the perfect crystal": {"carried_in_r²SCAN+rVV10_by": "the Ru vacancy", "activation_energy_eV": {"r²SCAN+rVV10": 5.51, "rev-vdW-DF2": 5.26, "RPBE+D4": 5.71}}, "along [2-1-10]": {"carried_in_r²SCAN+rVV10_by": "the Ru vacancy", "activation_energy_eV": {"r²SCAN+rVV10": 3.16, "rev-vdW-DF2": 3.06}}, "along [01-10]": {"carried_in_r²SCAN+rVV10_by": "the Ru vacancy", "activation_energy_eV": {"r²SCAN+rVV10": 3.16, "rev-vdW-DF2": 3.06}}, "easiest_direction_less_the_perfect_crystal_eV": {"r²SCAN+rVV10": -2.35, "rev-vdW-DF2": -2.2}, "agreement": "The methods agree on the sign. In r²SCAN+rVV10 and rev-vdW-DF2 the activation energy is lower along the interface. They span 0.15 eV, or 6% of the largest.", "log10_rates": {"about": "The common logarithm of (kT/h) exp(−E/kT), per second, with that activation energy as E. The prefactor is assumed, and entropies and correlation are left out, so it may be off by a few powers of ten.", "at_100_C": {"easiest direction": {"r²SCAN+rVV10": -29.8, "rev-vdW-DF2": -28.4, "spread": 1.4}, "perfect crystal": {"r²SCAN+rVV10": -61.5, "rev-vdW-DF2": -58.2, "RPBE+D4": -64.2, "spread": 6.0}}, "at_400_C": {"easiest direction": {"r²SCAN+rVV10": -10.5, "rev-vdW-DF2": -9.8, "spread": 0.7}, "perfect crystal": {"r²SCAN+rVV10": -28.1, "rev-vdW-DF2": -26.2, "RPBE+D4": -29.6, "spread": 3.4}}}}, "structures": {"of": "the Ru vacancy, at the interface, relaxed in r²SCAN+rVV10", "cell_A": [[9.4387, 2.3355, 0.0], [-6.7419, 7.0064, 0.0], [-5.3935, 1.557, 21.6788]], "interface_at_z_A": 10.84, "symbols": "C C C C C C C C C C C C C C C C C C C C C C C C C C C C C C C C Ru Ru Ru Ru Ru Ru Ru Ru Ru Ru Ru Ru Ru C C C C C C C C C C C C C C C C C C C C C C C C C C C C C C C C Ru Ru Ru Ru Ru Ru Ru Ru Ru Ru Ru Ru Ru Ru Ru Ru Ru Ru Ru Ru Ru Ru Ru Ru Ru Ru Ru Ru Ru Ru Ru Ru Ru Ru Ru Ru Ru Ru Ru Ru Ru Ru Ru Ru Ru Ru Ru Ru Ru Ru Ru Ru Ru Ru Ru Ru Ru Ru Ru Ru Ru Ru Ru Ru Ru Ru Ru Ru Ru Ru Ru Ru Ru Ru Ru Ru Ru", "lowest_form_A": [[-4.4, 7.6, 15.32], [-3.39, 8.57, 15.37], [-2.72, 5.85, 15.49], [-1.71, 6.82, 15.56], [-2.05, 8.18, 15.49], [-1.03, 9.15, 15.47], [-1.03, 4.09, 15.49], [-0.02, 5.06, 15.56], [-0.36, 6.43, 15.62], [0.66, 7.4, 15.56], [0.32, 8.76, 15.49], [-8.11, 7.4, 15.37], [0.65, 2.34, 15.32], [1.66, 3.31, 15.37], [1.33, 4.67, 15.49], [2.34, 5.65, 15.47], [2.0, 7.01, 15.49], [-6.42, 5.65, 15.37], [-6.76, 7.01, 15.32], [-5.75, 7.98, 15.28], [3.01, 2.92, 15.36], [4.02, 3.9, 15.39], [3.69, 5.26, 15.4], [-4.74, 3.9, 15.39], [-5.08, 5.26, 15.36], [-4.07, 6.24, 15.37], [5.37, 3.51, 15.4], [-3.05, 2.14, 15.39], [-3.39, 3.51, 15.4], [-2.38, 4.48, 15.47], [-1.71, 1.75, 15.36], [-0.7, 2.73, 15.37], [3.69, 4.09, 18.67], [-7.1, 4.09, 18.67], [-8.45, 6.44, 18.67], [-3.05, 1.76, 18.67], [-4.41, 4.09, 18.67], [-5.76, 6.43, 18.68], [-7.1, 8.77, 18.68], [-1.71, 4.09, 18.67], [-3.06, 6.42, 18.67], [-4.4, 8.76, 18.68], [1.0, 4.09, 18.67], [-0.36, 6.43, 18.65], [-1.71, 8.77, 18.67], [-4.4, 7.57, 11.85], [-3.06, 7.18, 12.19], [-2.72, 5.83, 12.26], [-1.38, 5.44, 12.43], [-2.05, 8.15, 12.24], [-0.71, 7.78, 12.45], [-1.04, 4.09, 12.21], [0.3, 3.72, 12.1], [-0.37, 6.42, 12.55], [0.98, 6.03, 12.43], [0.3, 8.75, 12.27], [-7.8, 6.03, 12.2], [0.64, 2.35, 11.84], [-4.75, 8.95, 11.81], [1.31, 4.68, 12.21], [2.64, 4.3, 11.92], [1.98, 7.01, 12.25], [-6.12, 4.29, 11.95], [-6.8, 7.0, 11.86], [-5.43, 6.61, 11.82], [3.01, 2.91, 11.83], [-2.39, 9.51, 11.93], [3.66, 5.26, 11.88], [-4.41, 2.53, 11.79], [-5.09, 5.25, 11.84], [-3.71, 4.87, 11.92], [5.37, 3.49, 11.89], [-9.47, 7.77, 11.99], [-3.38, 3.5, 11.89], [-2.04, 3.11, 12.07], [-1.72, 1.76, 12.0], [-7.13, 8.37, 11.87], [2.34, 4.87, 20.71], [0.99, 7.2, 20.7], [-9.8, 7.21, 20.71], [-4.4, 2.53, 20.72], [-5.76, 4.87, 20.71], [-7.1, 7.21, 20.72], [-1.71, 2.54, 20.72], [-3.05, 4.87, 20.71], [-4.4, 7.2, 20.72], [-5.75, 9.54, 20.71], [-0.36, 4.87, 20.71], [-1.71, 7.2, 20.71], [-3.05, 9.54, 20.72], [-0.36, 0.2, 1.17], [-1.71, 2.53, 1.18], [-3.05, 4.87, 1.16], [-4.4, 7.21, 1.17], [0.99, 2.53, 1.17], [-0.36, 4.87, 1.17], [-1.71, 7.2, 1.17], [3.69, 2.53, 1.17], [2.34, 4.87, 1.17], [0.99, 7.2, 1.17], [6.38, 2.54, 1.16], [5.04, 4.87, 1.16], [3.69, 7.2, 1.17], [7.73, 3.31, 3.3], [-3.06, 3.31, 3.3], [-4.4, 5.64, 3.3], [0.99, 0.97, 3.32], [-0.36, 3.31, 3.3], [-1.71, 5.64, 3.32], [-3.05, 7.98, 3.31], [2.34, 3.31, 3.3], [0.99, 5.64, 3.3], [-0.36, 7.98, 3.3], [5.04, 3.31, 3.32], [3.69, 5.64, 3.3], [2.34, 7.98, 3.3], [-7.1, 7.2, 5.43], [-1.71, 2.53, 5.45], [-3.05, 4.86, 5.44], [-4.4, 7.2, 5.44], [0.99, 2.53, 5.43], [-0.36, 4.86, 5.43], [-1.7, 7.2, 5.44], [3.69, 2.53, 5.44], [2.34, 4.86, 5.44], [0.99, 7.2, 5.44], [6.39, 2.53, 5.44], [5.04, 4.87, 5.44], [3.69, 7.2, 5.45], [-1.71, 1.01, 7.57], [-3.01, 3.29, 7.57], [-4.4, 5.65, 7.57], [-5.76, 7.98, 7.56], [-0.4, 3.28, 7.56], [-1.71, 5.64, 7.6], [-3.05, 7.98, 7.56], [2.34, 3.31, 7.56], [1.0, 5.63, 7.57], [-0.35, 7.97, 7.58], [5.04, 3.3, 7.57], [3.69, 5.66, 7.57], [2.33, 7.97, 7.56], [-7.11, 7.18, 9.61], [-3.06, 4.86, 9.63], [-4.39, 7.21, 9.6], [0.95, 2.53, 9.58], [-0.38, 4.82, 9.6], [-1.68, 7.23, 9.6], [3.69, 2.53, 9.65], [2.37, 4.84, 9.61], [0.97, 7.15, 9.58], [-0.33, 9.56, 9.62], [5.06, 4.86, 9.57], [-5.76, 4.87, 9.65]], "top_of_the_easiest_route_A": [[-4.4, 7.6, 15.32], [-3.39, 8.57, 15.37], [-2.72, 5.85, 15.49], [-1.71, 6.82, 15.56], [-2.05, 8.18, 15.49], [-1.03, 9.15, 15.47], [-1.03, 4.09, 15.49], [-0.02, 5.06, 15.56], [-0.36, 6.43, 15.62], [0.66, 7.4, 15.56], [0.32, 8.76, 15.49], [-8.11, 7.4, 15.37], [0.65, 2.34, 15.32], [1.66, 3.31, 15.37], [1.33, 4.67, 15.49], [2.34, 5.65, 15.47], [2.0, 7.01, 15.49], [-6.42, 5.65, 15.37], [-6.76, 7.01, 15.32], [-5.75, 7.98, 15.28], [3.01, 2.92, 15.36], [4.02, 3.9, 15.39], [3.69, 5.26, 15.4], [-4.74, 3.9, 15.39], [-5.08, 5.26, 15.36], [-4.07, 6.24, 15.37], [5.37, 3.51, 15.4], [-3.05, 2.14, 15.39], [-3.39, 3.51, 15.4], [-2.38, 4.48, 15.47], [-1.71, 1.75, 15.36], [-0.7, 2.73, 15.37], [3.69, 4.09, 18.67], [-7.1, 4.09, 18.67], [-8.45, 6.44, 18.67], [-3.05, 1.76, 18.67], [-4.41, 4.09, 18.67], [-5.76, 6.43, 18.68], [-7.1, 8.77, 18.68], [-1.71, 4.09, 18.67], [-3.06, 6.42, 18.67], [-4.4, 8.76, 18.68], [1.0, 4.09, 18.67], [-0.36, 6.43, 18.65], [-1.71, 8.77, 18.67], [-4.38, 7.58, 11.89], [-3.03, 7.2, 12.15], [-2.7, 5.84, 12.19], [-1.35, 5.46, 12.35], [-2.03, 8.16, 12.25], [-0.7, 7.79, 12.4], [-1.01, 4.1, 12.22], [0.33, 3.72, 12.16], [-0.35, 6.43, 12.48], [1.0, 6.04, 12.38], [0.31, 8.75, 12.17], [-7.79, 6.03, 12.09], [0.67, 2.37, 11.88], [-4.73, 8.96, 11.87], [1.33, 4.69, 12.22], [2.67, 4.3, 11.94], [1.99, 7.02, 12.16], [-6.1, 4.3, 11.95], [-6.78, 7.0, 11.81], [-5.4, 6.62, 11.84], [3.03, 2.92, 11.88], [-2.37, 9.51, 11.97], [3.68, 5.26, 11.91], [-4.39, 2.54, 11.85], [-5.06, 5.25, 11.92], [-3.71, 4.86, 12.09], [5.38, 3.49, 11.9], [-9.46, 7.77, 11.92], [-3.38, 3.52, 12.03], [-2.03, 3.13, 12.02], [-1.7, 1.77, 11.85], [-7.09, 8.38, 11.82], [2.35, 4.87, 20.72], [0.99, 7.2, 20.71], [-9.79, 7.2, 20.71], [-4.4, 2.53, 20.72], [-5.75, 4.86, 20.72], [-7.1, 7.2, 20.71], [-1.7, 2.53, 20.72], [-3.05, 4.86, 20.71], [-4.39, 7.2, 20.72], [-5.75, 9.54, 20.71], [-0.35, 4.87, 20.71], [-1.7, 7.2, 20.71], [-3.04, 9.54, 20.72], [-0.34, 0.19, 1.17], [-1.7, 2.53, 1.16], [-3.04, 4.86, 1.18], [-4.39, 7.2, 1.17], [1.01, 2.53, 1.17], [-0.34, 4.86, 1.16], [-1.69, 7.2, 1.18], [3.7, 2.53, 1.17], [2.36, 4.86, 1.17], [1.0, 7.2, 1.17], [6.39, 2.53, 1.17], [5.05, 4.86, 1.16], [3.7, 7.2, 1.17], [7.75, 3.3, 3.3], [-3.04, 3.3, 3.3], [-4.38, 5.64, 3.32], [1.01, 0.96, 3.3], [-0.34, 3.29, 3.3], [-1.68, 5.63, 3.3], [-3.04, 7.97, 3.32], [2.37, 3.3, 3.3], [1.02, 5.64, 3.3], [-0.33, 7.97, 3.3], [5.06, 3.3, 3.32], [3.72, 5.63, 3.32], [2.36, 7.97, 3.3], [-7.07, 7.18, 5.44], [-1.68, 2.52, 5.43], [-3.03, 4.85, 5.43], [-4.37, 7.18, 5.45], [1.02, 2.52, 5.43], [-0.3, 4.84, 5.39], [-1.67, 7.19, 5.44], [3.72, 2.51, 5.46], [2.38, 4.85, 5.45], [1.02, 7.19, 5.44], [6.41, 2.5, 5.46], [5.07, 4.85, 5.45], [3.73, 7.19, 5.45], [-1.68, 0.95, 7.55], [-3.03, 3.34, 7.58], [-4.32, 5.63, 7.61], [-5.74, 7.99, 7.55], [-0.35, 3.29, 7.55], [-1.67, 5.62, 7.46], [-2.99, 7.93, 7.62], [2.36, 3.29, 7.56], [1.03, 5.63, 7.58], [-0.35, 7.94, 7.6], [5.07, 3.27, 7.58], [3.73, 5.63, 7.58], [2.4, 7.97, 7.56], [-7.08, 7.17, 9.59], [-1.71, 2.49, 9.61], [-4.48, 7.28, 9.67], [0.97, 2.55, 9.6], [-0.31, 4.84, 9.58], [-2.45, 6.05, 9.7], [3.72, 2.54, 9.66], [2.37, 4.82, 9.61], [1.09, 7.18, 9.6], [-0.31, 9.54, 9.64], [5.07, 4.85, 9.6], [-5.7, 4.82, 9.65]]}, "notes_on_the_results": {"doubts": ["For the Ru vacancy, at the interface: in RPBE+D4, the program warns that its dispersion energy in the cell without the defect may not compare with other structures'.", "For the Ru vacancy, at the interface: in RPBE+D4, the program warns that its dispersion energy at its lowest form may not compare with other structures'.", "For the Ru vacancy, at the interface: in RPBE+D4, the point that the search took for its top along [2-1-10] lies under its lowest form or another point of that route, so no barrier is given, nor any value that this route might decide.", "For the Ru vacancy, at the interface: in RPBE+D4, the program warns that its dispersion energy at its highest point along [2-1-10] may not compare with other structures'.", "For the Ru vacancy, at the interface: the final single point at its highest point along [2-1-10] is magnetic, which lowers it by 0.05 eV in r²SCAN+rVV10, and it wasn't relaxed in that state.", "For the Ru vacancy, at the interface: in RPBE+D4, the point that the search took for its top along [01-10] lies under its lowest form or another point of that route, so no barrier is given, nor any value that this route might decide.", "For the Ru vacancy, at the interface: in RPBE+D4, the program warns that its dispersion energy at its highest point along [01-10] may not compare with other structures'.", "For the Ru vacancy, at the interface: the final single point at its highest point along [01-10] is magnetic, which lowers it by 0.05 eV in r²SCAN+rVV10, and it wasn't relaxed in that state.", "For the Ru interstitial, at the interface: in RPBE+D4, the program warns that its dispersion energy in the cell without the defect may not compare with other structures'.", "For the Ru interstitial, at the interface: in RPBE+D4, the program warns that its dispersion energy at its lowest form may not compare with other structures'.", "For the Ru interstitial, at the interface: in RPBE+D4, the program warns that its dispersion energy at its highest point along [2-1-10] may not compare with other structures'.", "For the Ru interstitial, at the interface: in RPBE+D4, the program warns that its dispersion energy at its highest point along [01-10] may not compare with other structures'."]}, "run_times": ["r²SCAN+rVV10 stresses of the perfect crystal, for its lattice, in the DFT code (2 atoms): 25 s on 16 vCPUs (AMD EPYC).", "search for forms and paths on the learned potential PET-MAD, 3 runs (97 to 156 atoms): 25 to 4,247 s each on 16 vCPUs (AMD EPYC, Intel Xeon).", "r²SCAN+rVV10 relaxations of forms, paths and saddles in the DFT code, 52 runs (95 to 156 atoms): 147 to 11,938 s each on 8 vCPUs (AMD EPYC, AMD EPYC 9755, Intel Xeon).", "search for forms and paths on the learned potential PET-MAD, 31 runs (95 to 156 atoms): 2 to 1,867 s each on 8 vCPUs (AMD EPYC, Intel Xeon).", "r²SCAN+rVV10 single point, with a search for lower electronic states, in the DFT code, 25 runs (154 to 156 atoms): 59 to 85 s each on one H100.", "rev-vdW-DF2 stresses of the perfect crystal, for its lattice, in the DFT code (2 atoms): 16 s on 16 vCPUs (AMD EPYC).", "rev-vdW-DF2 single point, with a search for lower electronic states, in the DFT code, 7 runs (154 to 156 atoms): 27 to 50 s each on one H100.", "RPBE+D4 stresses of the perfect crystal, for its lattice, in the DFT code (2 atoms): 14 s on 16 vCPUs (AMD EPYC).", "RPBE+D4 single point, with a search for lower electronic states, in the DFT code, 6 runs (154 to 156 atoms): 23 to 33 s each on one H100.", "r²SCAN+rVV10 single point, with a search for lower electronic states, in the DFT code (155 atoms): 83 s on one H200.", "RPBE+D4 single point, with a search for lower electronic states, in the DFT code (155 atoms): 35 s on one H200.", "r²SCAN+rVV10 single point, with a search for lower electronic states, in the DFT code, 6 runs (95 to 97 atoms): 656 to 1,313 s each on 8 vCPUs (AMD EPYC, Intel Xeon).", "rev-vdW-DF2 single point, with a search for lower electronic states, in the DFT code, 4 runs (95 to 97 atoms): 323 to 1,106 s each on 8 vCPUs (AMD EPYC, Intel Xeon).", "RPBE+D4 single point, with a search for lower electronic states, in the DFT code, 4 runs (95 to 97 atoms): 285 to 2,008 s each on 8 vCPUs (AMD EPYC, Intel Xeon)."]}